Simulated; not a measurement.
{"film": "amorphous In–Ga–Zn oxide (In:Ga:Zn = 2:1:1)", "defect": "two H in an oxygen vacancy", "series": "Pairs of H in oxygen vacancies in amorphous In–Ga–Zn oxide (In:Ga:Zn = 2:1:1), from site to site", "method": "Plane-wave PAW DFT in our DFT code, at the one k-point (¼, ¼, ¼) and at the film's own fixed lattice. r²SCAN found the structures, with the middle of a smooth cutoff at 330 eV in the searches and then at 540 eV. HSE06, DD-PBE0 and HISS are single points at those structures, at 510 eV. DD-PBE0 has 1/ε∞ = 0.267 of exact exchange, by the film's calculated ε∞, and HISS is a double range-separated hybrid. An even number of electrons was relaxed without spin, and then tested for a lower magnetic state in r²SCAN, but in the hybrids only at saddles with a narrow gap. \"HSE06, relaxed\" is no single point, but has each structure converged again in HSE06. At each charge DFT relaxed starting structures about the site, and for a full shell that stayed there a learned potential proposed more. The lowest form at the site was taken, which needn't be the lowest in the cell. Where hops were searched, it then settled, step by step, into any lower minimum that it reaches with its electrons kept, either over less than 0.2 eV or, if that minimum is no hop away, by a way no higher than its lowest hop. Values are for the settled form unless they say otherwise. At charge 0 only forms with both H on metals were searched, and others may lie lower. At +2, which was searched less widely, the pair is H₂, or one H on metal with a hydroxyl near it. A hop moves an O or H by over 1.5 Å to another site, or changes what an H is bonded to. It keeps any trapped electrons at every minimum and saddle on its way, and in r²SCAN has a barrier back of at least 0.15 eV. Its barrier is r²SCAN's highest saddle over the start, with no zero-point energy or correction for images. Where it has several, those within 0.1 eV of that one were tested too, and some lower ones, as where its prefactor is large. Its rate adds the waiting time over any of them that lengthens the wait by a quarter or more in some method. An untested one may still be the slowest. A rate is along that one way, and counts no time in any minimum but the start. A hop's end may fall further. A single hop may be undone, so these aren't the activation energies of diffusion. Climbing-image nudged elastic bands (NEBs) ran towards the likeliest neighbouring minima. A saddle was sought at each hump, and any that converged was relaxed down both sides, until saddles, or NEBs with no hump, joined the two ends, or a few rounds had run. The lowest hops found are given, with each sort of end in turn. Rates are from harmonic transition-state theory with quantum modes and no thermal expansion, times Skodje and Truhlar's tunnelling factor for a parabolic barrier. A prefactor is one saddle's rate divided by exp(−barrier/kT), so it includes the zero-point energy, which the barrier leaves out. Every method's rate has r²SCAN's prefactor, in which any other mode within 15 cm⁻¹ of zero counts as 15. The modes are the whole cell's, at the lower cutoff. Structures and charges are r²SCAN's. In, Ga and Zn count as bonded to O within 2.65, 2.35 and 2.5 Å, and to H within 2.45, 2.2 and 2.25. A bond to O is broken or made if it passes that by 0.15 Å on both sides. Coordinates are in Å from the O, the vacant site, the H or the middle of two H.", "film's_making": "The film is modelled by 8 cubic, periodic and stoichiometric cells of 171 atoms, with no surface and no hydrogen of their own. A learned potential cooled each from a melt, at 10 K/ps from 1,900 to 700 K, at no pressure. r²SCAN relaxed the cells to zero pressure, though a cube keeps a shear stress of about 1 GPa, and aged them: it put a vacancy (neutral, and +2) or a proton at each O, or a hydride beside each metal atom, relaxed, undid that and relaxed again, and kept any form that was over 0.04 eV lower with no O–O or metal–metal bond. A wider search can still find lower ones. A sputtered or ALD film isn't made so, and its structure may differ.", "known_errors": "At 34 sites r²SCAN's search was repeated with twice the effort and another seed. Of their 50 lowest barriers, 37 stayed within 0.05 eV. The rest moved by a median of 24%, and three several-fold, mostly as the defect began in another form. At the full cutoff and with opposite finite differences, 12 hops' r²SCAN prefactors moved by 0.08 of a decade (root mean square; 20%), but the harmonic approximation itself wasn't tested. Converged again in cells eight times as large, in r²SCAN at the lower cutoff, 61 barriers moved by 0.10 eV (root mean square; 12% of their mean), and most where the defect rearranges the film widely. Nine more had saddles whose filled level lay over r²SCAN's conduction edge or within 0.3 eV of it, and at least four of those ionised. Even with their electrons kept at the defect, the nine fell by 25% on average (17% in HSE06 at those structures), and two by over 75%. At the same structures, 31 r²SCAN barriers differed in VASP by 0.05 eV (root mean square; 6%). Against the RPA at the same structures, 36 barriers of defects with H were on average 12% lower in r²SCAN, and 7 to 8% in HSE06 and DD-PBE0, while HISS's scattered by 12%. For 24 of bare vacancies, the root mean square difference was 5% in HSE06 and DD-PBE0, 10% in r²SCAN and 14% in HISS.", "lab_check": "We found no measured barrier or rate that is known to be this defect's, so these values are unchecked. Models of films' anneals and transistors' drift that were built on like calculations have missed their tests against measurements.", "cell": {"atoms": "In36 Ga18 Zn18 O99", "side_Å": 13.19, "film's_density_g/cm³": 6.1}, "site": "cell 5, site 77 (In2Zn2), an O that was chosen at random, apart from its cell's others", "charges": [{"charge": "0", "start": {"vacant_O_site_in_the_perfect_film": {"its_metals_(and_how_many_O_each_has)": "Zn at 1.99 Å (5 O), Zn at 2.02 Å (4 O), In at 2.15 Å (6 O), In at 2.17 Å (6 O)", "Bader_charge_e": -1.3, "electron's_potential_energy_over_the_mean_at_O_eV": -0.05}, "hydrogen_is": "two H on metals", "hydrogen": [{"nearest_O_Å": 2.726, "its_metals": "Zn at 1.90 Å (4 O), In at 2.02 Å (5 O), In at 2.19 Å (4 O)", "other_H_Å": 2.466, "Bader_charge_e": -0.51}, {"nearest_O_Å": 2.425, "its_metals": "In at 1.88 Å (5 O), In at 2.07 Å (4 O), Zn at 2.20 Å (3 O)", "other_H_Å": 2.466, "Bader_charge_e": -0.45}]}, "search": "31 relaxations at neighbouring places, 17 NEBs and 20 saddles", "ionising": "It can give electrons to the conduction band, as it becomes H₂. In r²SCAN the lowest such way found has its top 1.33 eV over the start. That is only an upper bound, and has no rate, since the band lies well over its true edge at this k-point.", "hops": [{"hop": "from two H on metals to one H on metal and a hydroxyl", "saddles_on_the_way": 1, "H_moves_Å": [0.08, 1.88], "film's_change": {"furthest_move": "O by 0.54 Å", "move_over_0.5_Å": "1 O", "bonds_broken": "1 In–O"}, "saddle": {"its_unstable_mode_moves_most": "H", "hydrogen": [{"nearest_O_Å": 2.783, "its_metals": "Zn at 1.89 Å (4 O), In at 2.12 Å (4 O), In at 2.17 Å (5 O)", "other_H_Å": 3.512, "Bader_charge_e": -0.52}, {"nearest_O_Å": 1.452, "its_metals": "In at 1.89 Å (4 O)", "other_H_Å": 3.512, "Bader_charge_e": -0.08}], "atoms_within_3.5_Å_of_the_moving_H_xyz": "H 0.00 0.00 0.00; O -0.95 -1.09 0.12; In 1.41 0.37 -1.19; Zn -0.50 -1.61 1.96; In -0.88 1.76 1.69; In -2.75 -0.23 -0.68; O 0.43 -0.87 -2.74; In -0.45 -2.49 -1.54; O -0.34 3.05 0.13; O -1.94 1.11 -2.12; O -1.21 0.08 2.85; O -2.93 1.22 0.96; O 3.11 -0.79 -0.90; O 0.77 1.84 -2.70; Zn -0.86 2.72 -1.78; O 2.70 -0.24 2.00; Zn 1.56 3.11 0.00", "imaginary_wavenumber_cm⁻¹": 1123}, "end": {"hydrogen_is": "one H on metal and a hydroxyl", "hydrogen": [{"nearest_O_Å": 2.751, "its_metals": "Zn at 1.88 Å (4 O), In at 2.09 Å (5 O), In at 2.17 Å (4 O)", "other_H_Å": 3.889, "Bader_charge_e": -0.52}, {"nearest_O_Å": 0.998, "next_O_Å": 2.95, "between_those_O_Å": 3.25, "nearest_O's_metals": "Zn at 2.06 Å (4 O), In at 2.22 Å (6 O), In at 2.35 Å (5 O)", "other_H_Å": 3.889, "Bader_charge_e": 0.43}], "trapped_electrons": {"of_the_highest_filled_level": "In with 4 O has 20% (and gains 0.69 e)"}}, "end_over_the_start_eV": {"r²SCAN": 0.15, "HSE06": 0.1, "DD-PBE0": 0.13, "HISS": 0.25, "HSE06, relaxed": 0.08}, "barrier_eV": {"r²SCAN": 0.69, "HSE06": 0.7, "DD-PBE0": 0.72, "HISS": 0.8, "HSE06, relaxed": 0.7}, "barrier's_range_across_methods": {"eV": 0.11, "percent_of_their_mean": 16}, "zero-point_change_eV": -0.05, "rates": {"100 °C": {"prefactor_THz": 40.0, "log10_of_the_rate_per_second": {"r²SCAN": 4.3, "HSE06": 4.2, "DD-PBE0": 3.9, "HISS": 2.7, "HSE06, relaxed": 4.2}, "range_in_decades": 1.5, "H's_rate_over_D's": 3.1}, "250 °C": {"prefactor_THz": 18.0, "log10_of_the_rate_per_second": {"r²SCAN": 6.6, "HSE06": 6.5, "DD-PBE0": 6.3, "HISS": 5.5, "HSE06, relaxed": 6.5}, "range_in_decades": 1.1, "H's_rate_over_D's": 2.0}, "400 °C": {"prefactor_THz": 14.0, "log10_of_the_rate_per_second": {"r²SCAN": 8.0, "HSE06": 7.9, "DD-PBE0": 7.8, "HISS": 7.1, "HSE06, relaxed": 7.9}, "range_in_decades": 0.8, "H's_rate_over_D's": 1.7}}, "notes": ["At the end, in r²SCAN, the highest filled level lies over the conduction edge or within 0.3 eV of it, so in a larger cell the band may take its electrons."]}, {"hop": "H moves among the metals", "saddles_on_the_way": 1, "H_moves_Å": [0.13, 2.95], "film's_change": {"furthest_move": "O by 1.04 Å", "move_over_0.5_Å": "1 O", "bonds_broken": "1 In–O", "bonds_made": "1 In–O"}, "saddle": {"its_unstable_mode_moves_most": "H", "hydrogen": [{"nearest_O_Å": 2.748, "its_metals": "Zn at 1.83 Å (4 O), Zn at 1.89 Å (3 O), In at 2.26 Å (5 O)", "other_H_Å": 3.885, "Bader_charge_e": -0.52}, {"nearest_O_Å": 2.129, "its_metals": "In at 1.74 Å (4 O)", "other_H_Å": 3.885, "Bader_charge_e": -0.34}], "atoms_within_3.5_Å_of_the_moving_H_xyz": "H 0.00 0.00 0.00; In 0.72 0.93 -1.29; O -2.05 0.10 0.55; In -1.26 -1.75 -1.36; O 2.56 0.02 -1.03; O -0.49 -0.25 -2.71; Zn -1.53 -0.94 2.12; O 1.79 0.42 2.13; O -0.49 -3.15 -0.06; O 0.08 -1.90 2.57; O 1.91 2.57 -0.46; In -2.10 2.05 1.63; Ga 1.82 -1.33 2.65; In 3.24 1.06 0.72", "imaginary_wavenumber_cm⁻¹": 255}, "end": {"hydrogen_is": "two H on metals", "hydrogen": [{"nearest_O_Å": 2.808, "its_metals": "Zn at 1.88 Å (4 O), In at 2.11 Å (5 O), In at 2.23 Å (5 O)", "other_H_Å": 4.979, "Bader_charge_e": -0.52}, {"nearest_O_Å": 2.372, "its_metals": "In at 1.82 Å (4 O), In at 2.03 Å (5 O)", "other_H_Å": 4.979, "Bader_charge_e": -0.41}]}, "end_over_the_start_eV": {"r²SCAN": 0.6, "HSE06": 0.62, "DD-PBE0": 0.62, "HISS": 0.63, "HSE06, relaxed": 0.62}, "barrier_eV": {"r²SCAN": 0.96, "HSE06": 0.89, "DD-PBE0": 0.89, "HISS": 0.85, "HSE06, relaxed": 0.89}, "barrier's_range_across_methods": {"eV": 0.11, "percent_of_their_mean": 12}, "zero-point_change_eV": 0.01, "rates": {"100 °C": {"prefactor_THz": 2.6, "log10_of_the_rate_per_second": {"r²SCAN": -0.5, "HSE06": 0.4, "DD-PBE0": 0.5, "HISS": 0.9, "HSE06, relaxed": 0.5}, "range_in_decades": 1.4, "H's_rate_over_D's": 1.3}, "250 °C": {"prefactor_THz": 3.0, "log10_of_the_rate_per_second": {"r²SCAN": 3.3, "HSE06": 3.9, "DD-PBE0": 3.9, "HISS": 4.3, "HSE06, relaxed": 3.9}, "range_in_decades": 1.0, "H's_rate_over_D's": 1.3}, "400 °C": {"prefactor_THz": 3.2, "log10_of_the_rate_per_second": {"r²SCAN": 5.3, "HSE06": 5.8, "DD-PBE0": 5.9, "HISS": 6.1, "HSE06, relaxed": 5.9}, "range_in_decades": 0.8, "H's_rate_over_D's": 1.3}}}, {"hop": "from two H on metals to H₂", "saddles_on_the_way": 1, "H_moves_Å": [2.41, 0.41], "film's_change": {"furthest_move": "In by 0.43 Å"}, "saddle": {"its_unstable_mode_moves_most": "H", "hydrogen": [{"nearest_O_Å": 2.482, "its_metals": "Zn at 1.89 Å (3 O), In at 2.06 Å (4 O)", "other_H_Å": 1.053, "Bader_charge_e": -0.22}, {"nearest_O_Å": 2.474, "its_metals": "In at 1.90 Å (5 O)", "other_H_Å": 1.053, "Bader_charge_e": -0.27}], "atoms_within_3.5_Å_of_the_moving_H_xyz": "H 0.00 0.00 0.00; H 0.04 -0.42 -0.96; Zn 0.88 -0.30 1.64; In -1.97 0.52 0.33; Zn 0.48 1.73 -1.64; O 1.83 -1.56 0.63; O -1.43 1.67 -1.41; In 0.32 -1.09 -2.73; O -2.32 -1.33 1.28; O 1.82 0.59 -2.36; O -1.65 -2.25 -1.63; Zn -1.50 -2.91 0.25; In 3.06 -0.89 -0.97; In -0.06 2.40 2.49", "imaginary_wavenumber_cm⁻¹": 832}, "end": {"hydrogen_is": "H₂", "hydrogen": [{"nearest_O_Å": 1.636, "other_H_Å": 0.79, "Bader_charge_e": 0.21}, {"nearest_O_Å": 2.34, "its_metals": "In at 2.21 Å (5 O), In at 2.41 Å (4 O)", "other_H_Å": 0.79, "Bader_charge_e": -0.26}], "trapped_electrons": {"of_the_highest_filled_level": "In with 5 O has 16% (and gains 0.56 e), In with 4 O has 15% (and gains 0.51 e), Zn with 4 O has 6% (and gains 0.11 e)", "closest_of_those_metals": "In–Zn at 3.00 Å, against 3.05 in the perfect film"}}, "end_over_the_start_eV": {"r²SCAN": 0.69, "HSE06": 0.74, "DD-PBE0": 0.78, "HISS": 0.99, "HSE06, relaxed": 0.74}, "barrier_eV": {"r²SCAN": 1.37, "HSE06": 1.51, "DD-PBE0": 1.56, "HISS": 1.73, "HSE06, relaxed": 1.51}, "barrier's_range_across_methods": {"eV": 0.36, "percent_of_their_mean": 23}, "zero-point_change_eV": -0.06, "rates": {"100 °C": {"prefactor_THz": 66.0, "log10_of_the_rate_per_second": {"r²SCAN": -4.7, "HSE06": -6.6, "DD-PBE0": -7.2, "HISS": -9.5, "HSE06, relaxed": -6.5}, "range_in_decades": 4.8, "H's_rate_over_D's": 2.0}, "250 °C": {"prefactor_THz": 42.0, "log10_of_the_rate_per_second": {"r²SCAN": 0.4, "HSE06": -0.9, "DD-PBE0": -1.4, "HISS": -3.0, "HSE06, relaxed": -0.9}, "range_in_decades": 3.4, "H's_rate_over_D's": 1.6}, "400 °C": {"prefactor_THz": 35.0, "log10_of_the_rate_per_second": {"r²SCAN": 3.3, "HSE06": 2.2, "DD-PBE0": 1.9, "HISS": 0.6, "HSE06, relaxed": 2.3}, "range_in_decades": 2.7, "H's_rate_over_D's": 1.5}}}]}], "note_on_the_runs": "A run of rough relaxations has up to four, with the time of all and the steps of the longest.", "run_times": ["rough r²SCAN relaxations of a search, in our DFT code, 8 runs (172 atoms): 432 to 914 s each on 8 vCPUs (AMD EPYC, Intel Xeon).", "rough r²SCAN bands, with their saddles and descents, in our DFT code, 17 runs (172 atoms): 174 to 2,587 s each on 8 vCPUs (AMD EPYC).", "r²SCAN saddle search and single point, in our DFT code, 4 runs (172 atoms): 302 to 1,196 s each on 8 vCPUs (AMD EPYC).", "single points in HSE06, DD-PBE0, HISS, with the search for lower states, in our DFT code, 5 runs (172 atoms): 40 to 111 s each on one H200.", "HSE06 saddle search and single point, in our DFT code, 3 runs (172 atoms): 29 to 42 s each on one H200.", "r²SCAN relaxation and single point, in our DFT code, 3 runs (172 atoms): 272 to 323 s each on 8 vCPUs (AMD EPYC, Intel Xeon).", "HSE06 relaxation and single point, in our DFT code, 3 runs (172 atoms): 29 to 41 s each on one H200.", "the whole cell's rough r²SCAN force constants, by finite differences, in our DFT code, 4 runs (172 atoms): 181 to 189 s each on one H200.", "single points in HSE06, DD-PBE0, HISS, with the search for lower states, in our DFT code (172 atoms): 127 s on one H100."]}